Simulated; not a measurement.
{"formula": "Zr5Si3Bi", "space_group": "P6_3/mcm", "property": "orbital make-up of the electronic states", "method": {"name": "r²SCAN, with Löwdin's projections of the states", "program": "our DFT code", "known_error": "In our tests on 61 crystals, our DFT code and VASP agreed within 0.05 eV on a centre and 1 point on a share nine times in ten, but another choice of orbitals often changes a share by 10 to 60% of itself, and typically moves a centre by 0.1 eV, or by 0.3 for an early metal's d and 0.7 for a metal's p."}, "notes": ["Our DFT code projects the states on free atoms' orbitals, made orthogonal by Löwdin's method, and our own script averages over energy, so counts and shares are approximate.", "A shell's centre is the mean energy of the middle 80% of its filled states, over all its element's atoms, and its marks are the means around their 10% and 90% points. Its count includes its share of the bonds, so a formally empty shell has one too.", "Energies are from the Fermi level, and states are counted down to −17 eV. A shell may have gaps between its marks, so its centre is a mean and needn't be a level. Weight in a distant band can pull a mark far out, and the centre too.", "Densities of states are of both spins, and are converged to about 5%, except beside narrow peaks and in dips. Those at the Fermi level are averaged over about 0.1 eV, so beside a steep edge they take in its tail.", "The rest of the states lies in shells that aren't named, such as most elements' outer s, or in no orbital, as between the atoms. Most metals' empty p shells aren't projected on, so their neighbours' counts and shares take in part of that weight.", "These states are calculated without spin–orbit coupling, which would split Bi 6p."], "caution": "The crystal's structure or ground state is in some doubt; see the notes after the results.", "values": {"filled_shells": {"Zr 4d": {"electrons_per_atom": 3.2, "centre_eV": -1.95, "lower_mark_eV": -5.7, "upper_mark_eV": -0.4}, "Si 3p": {"electrons_per_atom": 3.0, "centre_eV": -2.61, "lower_mark_eV": -4.5, "upper_mark_eV": -1.0}, "Bi 6s": {"electrons_per_atom": 1.5, "centre_eV": -12.08, "lower_mark_eV": -13.7, "upper_mark_eV": -7.0}, "Bi 6p": {"electrons_per_atom": 3.3, "centre_eV": -3.84, "lower_mark_eV": -7.6, "upper_mark_eV": -1.1}}, "states_at_the_fermi_level_per_eV_per_atom": 0.38, "mean_states_per_eV_per_atom_in_ranges_from_the_fermi_level": {"−1.5 to 0 eV": 0.78, "−0.3 to 0 eV": 0.44, "0 to 0.3 eV": 0.27, "0 to 1.5 eV": 0.5}, "shares_at_the_fermi_level_percent": {"Zr 4d": 79, "Si 3p": 9, "Bi 6p": 5, "the rest": 6}, "states_at_the_fermi_level_per_eV_per_atom_of_its_element": {"Zr 4d": 0.54, "Si 3p": 0.11, "Bi 6s": 0.012, "Bi 6p": 0.19}}, "structure": {"cell": {"a": 8.42, "c": 5.848}, "sites": [["Zr", "4d", "1/3", "2/3", 0], ["Zr", "6g", 0.2949, 0, 0.25], ["Si", "6g", 0.6132, 0, 0.25], ["Bi", "2b", 0, 0, 0]], "relaxed_in": "r²SCAN", "starting_structure": "a guess, made by putting other elements into a known structure and scaling its cell"}, "ground_state": {"method": "r²SCAN", "program": "our DFT code", "energy_above_hull_meV_per_atom": 254, "magnetic_order": "none"}, "notes_on_the_results": {"notes": ["Within 1.5 eV of the Fermi level the density of states, per eV and atom and averaged over about 0.1 eV, is highest (1.17) at −0.70 eV. It stays above half of that from −1.48 to −0.38 eV. Within 1.5 eV of the Fermi level it is lowest (0.22) at +0.30 eV.", "The remaining notes are on the crystal's structure and ground state.", "The crystal's relaxation moved far from the starting structure."]}, "run_times": {"this_property": ["Our DFT code, r²SCAN single point with density of states (18 atoms, 150 k-points, 891-point k-mesh for the density of states): 30 s on 16 vCPUs (AMD EPYC)."]}}